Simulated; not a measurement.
{"formula": "Cs4WF10", "space_group": "I4", "property": "Bader charges", "method": {"name": "r²SCAN, with Bader's analysis of the density", "program": "our DFT code", "known_error": "In our tests on over 100 crystals, our DFT code's and VASP's mean charges of an element differed by 0.01 e in the median, and by about 0.3 e at most, in perchlorates, where our DFT code's match a calculation with all the electrons."}, "notes": ["Sites are numbered by element in the order of the structure's list, and are given only where an element's atoms differ by 0.05 e or more.", "A Bader charge is not an oxidation state: in a salt it's usually smaller, and in an alloy it also counts how the atoms share the space.", "Our own script averages the atoms' charges, and gives any maximum of the density on a bond between two like atoms of a non-metal or metalloid to those atoms.", "The values leave out spin–orbit coupling.", "The remaining notes are on the crystal's structure and ground state.", "The gap of a halide in r²SCAN is typically 25 to 35% too narrow, by our tests."], "caution": "The crystal's structure or ground state is in some doubt; see the notes after the results.", "structure": {"cell": {"a": 10.073, "c": 6.849}, "sites": [["Cs", "8c", 0.1223, 0.3213, 0], ["W", "2a", 0, 0, 0.4252], ["F", "4b", 0, 0.5, 0.2489], ["F", "8c", 0.0666, 0.8524, 0.2684], ["F", "8c", 0.0578, 0.1522, 0.5767]], "relaxed_in": "r²SCAN", "starting_structure": "a guess, made by putting other elements into another crystal's structure, and relaxing or resizing it with learned potentials"}, "values": {"mean_charges_e": {"Cs": 0.92, "W": 3.5, "F": -0.72}, "charges_of_unlike_sites_e": {"F1": -0.87, "F2": -0.69, "F3": -0.67}, "mean_basin_volumes_Å3": {"Cs": 37.3, "W": 7.7, "F": 15.8}}, "ground_state": {"method": "r²SCAN", "program": "our DFT code", "energy_above_hull_meV_per_atom": 0, "magnetic_order": "none"}, "notes_on_the_results": {"notes": ["The basins leave out 9% of the cell, where the density is under 0.001 electrons per bohr³.", "The remaining notes are on the crystal's structure and ground state.", "The crystal's relaxation moved far from the starting structure."]}, "run_times": {"this_property": ["Our DFT code, r²SCAN single point with Bader charges (15 atoms, 108 k-points): 41 s on 4 vCPUs (Intel Xeon)."]}}